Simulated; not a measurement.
{"formula": "Cu6TiNbTe8", "space_group": "P-4m2", "property": "orbital make-up of the electronic states", "method": {"name": "r²SCAN+rVV10, with Löwdin's projections of the states", "program": "our DFT code", "known_error": "In our tests on 61 crystals, our DFT code and VASP agreed within 0.05 eV on a centre and 1 point on a share nine times in ten, but another choice of orbitals often changes a share by 10 to 60% of itself, and typically moves a centre by 0.1 eV, or by 0.3 for an early metal's d and 0.7 for a metal's p."}, "notes": ["Our DFT code projects the states on free atoms' orbitals, made orthogonal by Löwdin's method, and our own script averages over energy, so counts and shares are approximate.", "A shell's centre is the mean energy of the middle 80% of its filled states, over all its element's atoms, and its marks are the means around their 10% and 90% points. Its count includes its share of the bonds, so a formally empty shell has one too.", "Energies are from the Fermi level, and states are counted down to −12 eV, or −17 for Ti 3d, Nb 4d, Te 5s and Te 5p. A shell may have gaps between its marks, so its centre is a mean and needn't be a level. Weight in a distant band can pull a mark far out, and the centre too.", "Densities of states are of both spins, and are converged to about 5%, except beside narrow peaks and in dips. Those at the Fermi level are averaged over about 0.1 eV, so beside a steep edge they take in its tail.", "The rest of the states lies in shells that aren't named, such as most elements' outer s, or in no orbital, as between the atoms. Most metals' empty p shells aren't projected on, so their neighbours' counts and shares take in part of that weight.", "These states are calculated without spin–orbit coupling, which would split Te 5p."], "structure": {"cell": {"a": 8.322, "c": 5.887}, "sites": [["Cu", "1a", 0, 0, 0], ["Cu", "1b", 0.5, 0.5, 0], ["Cu", "4i", 0.2508, 0.2508, 0.5], ["Ti", "1c", 0.5, 0.5, 0.5], ["Nb", "1d", 0, 0, 0.5], ["Te", "4j", 0.2604, 0, 0.2403], ["Te", "4k", 0.2411, 0.5, 0.2407]], "relaxed_in": "r²SCAN+rVV10", "starting_structure": "a guess, made by putting other elements into another crystal's structure, and relaxing or resizing it with learned potentials"}, "values": {"filled_shells": {"Cu 3d": {"electrons_per_atom": 9.7, "centre_eV": -2.43, "lower_mark_eV": -3.5, "upper_mark_eV": -1.2}, "Ti 3d": {"electrons_per_atom": 2.9, "centre_eV": -1.56, "lower_mark_eV": -5.1, "upper_mark_eV": -0.2}, "Nb 4d": {"electrons_per_atom": 4.4, "centre_eV": -2.42, "lower_mark_eV": null, "upper_mark_eV": -0.7}, "Te 5s": {"electrons_per_atom": 1.8, "centre_eV": -11.08, "lower_mark_eV": -11.7, "upper_mark_eV": -6.9}, "Te 5p": {"electrons_per_atom": 4.5, "centre_eV": -2.65, "lower_mark_eV": -4.6, "upper_mark_eV": -0.5}}, "states_at_the_fermi_level_per_eV_per_atom": 0.63, "mean_states_per_eV_per_atom_in_ranges_from_the_fermi_level": {"−1.5 to 0 eV": 0.96, "−0.3 to 0 eV": 1.09, "0 to 0.3 eV": 0.21, "0 to 1.5 eV": 0.054}, "shares_at_the_fermi_level_percent": {"Te 5p": 51, "Cu 3d": 26, "Ti 3d": 12, "Nb 4d": 6, "the rest": 4}, "states_at_the_fermi_level_per_eV_per_atom_of_its_element": {"Cu 3d": 0.44, "Ti 3d": 1.2, "Nb 4d": 0.64, "Te 5s": 0.004, "Te 5p": 0.65}}, "ground_state": {"method": "r²SCAN+rVV10", "program": "our DFT code", "energy_above_hull_meV_per_atom": 8, "magnetic_order": "none"}, "notes_on_the_results": {"notes": ["Part of Nb 4d lies far down, among the s bands, which pull its lower mark down to −6.4 eV, so that isn't given as a value.", "Within 1.5 eV of the Fermi level the density of states, per eV and atom and averaged over about 0.1 eV, is highest (1.85) at the lower end of that range. Unaveraged, it is under 0.002, as in a gap or a very light band, from about +0.24 to +1.34 eV.", "The remaining notes are on the crystal's structure and ground state.", "The ground state's Fermi level lies about 0.2 eV below a gap of about 1.1 eV, with 1 hole between them for every 16 atoms."]}, "run_times": {"this_property": ["Our DFT code, r²SCAN+rVV10 single point with density of states (16 atoms, 150 k-points, 704-point k-mesh for the density of states): 1.7 min on 16 vCPUs (Intel Xeon)."]}}